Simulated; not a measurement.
{"property": "local vibrational modes of a defect", "host": "rutile TiO₂", "formula": "TiO2", "defect": "a vacancy of O paired with an interstitial H", "symbol": "v_O–H_i", "charge": "+1", "space_group_of_the_host": "P4_2/mnm", "series": ["Local modes of an interstitial H paired with another defect, in rutile TiO₂", "Local modes of v_O–H_i in rutile TiO₂, by charge", "Local modes of v_O–H_i(+1) across hosts"], "method": "Every value is calculated by DFT, and not measured, in the plane-wave PAW program VASP 6.6.1, and is in the meta-GGA r²SCAN unless it's under another method's name. The cell has 144 sites, on the lattice of r²SCAN in our DFT code, with one mean-value k-point, a cutoff of 500 eV and the PAW files H_GW, O_GW_new and Ti_sv_GW. Its charge has a uniform background, and its forces no correction for that. Each run began with a rough one in PBEsol, from neutral atoms, whose mismatch in charge can set off a BRMIX warning there. The form and spin that it starts from were the lowest at this charge in HSE06, in a search of many sites, shapes and spins in our DFT code, on an earlier build, in which this charge is stable for some Fermi levels. That leaves out states whose carrier spreads into the host's bands. Such a search misses a lower form in about 4% of cases. r²SCAN relaxed that start, and moved the light atom (H#1) by ±0.02 Å along three axes. The other force constants began as the perfect supercell's in r²SCAN, with guessed springs for new bonds. Those that a local mode needs were then calculated, by further moves along it, until at least 95% of it lay along calculated moves. That analysis is by our own code. To compare methods, r²SCAN, the screened hybrid HSE06 and the GGAs PBEsol and RPBE were each set to relax the defect in a cell of 78 sites with one k-point, and to move it there along the highest of those modes, up to three (only the highest of a degenerate set), allowing for a small change in their shape. All keep that one lattice. Each method's own would change its values. There is no dispersion term, spin–orbit coupling, temperature or zero-point expansion of the lattice.", "lab_check": "For modes of H, r²SCAN passed a check against 43 measured lines, mostly stretches, in Si, Ge, III–V and II–VI compounds and oxides. Taking the anharmonic fundamental where one is given, it was 3.3% off on average and 12% at worst, and its changes between defects in one host were 15% off, with the right sign in all 61 that were over 3%. Ten of those stretches have only a harmonic value, which was 5% too high on average. With the same anharmonic shifts, HSE06 was about 4% off (mostly too high), PBEsol 6% (mostly too low) and RPBE 3%. Over both H and heavier atoms, 45 isotope shifts were 4.6% off. Most of the measured lines were read in abstracts, reviews and tables, and no mode in a gap of the host's bands was among them.", "known_error": "Most defects' modes in such crystals differ by under 3% between this cell and a smaller one. But among those for which the smaller was given up, as here, they differed by up to 15%, and no cell larger than this one was tried. Harder PAW files at 950 eV changed 115 defects' modes by 0.5% on average and 7% at most. Moving every atom changed three defects' by at most 0.2%. A mode near a band's edge can count as local in one cell and not in another, and one can be missed if it's weakly localised, above all in a gap, or if it lies mostly on a displaced neighbour. Under 1,000 cm⁻¹ HSE06's values, which come from its forces, are now and then rough. ", "definitions": "A local mode here lies outside the perfect crystal's phonon bands (over 1% above their top, or in a gap and 2.5% clear of them), and has at least 30% of its kinetic energy on the light atoms and their neighbours. The defect's other atoms may have modes of their own, which are given apart, and only where they were calculated and lie over 2% above the bands. The point group is that of the atoms within about 3 Å of the defect, to 0.05 Å. Modes that it makes degenerate are given as one, at their mean, since the cell's shape and its k-points can split them, and can lower the point group too. Wavenumbers are harmonic unless they're called anharmonic, and are for each element's commonest isotope. Whether a mode shows in infrared absorption or Raman scattering isn't calculated. A light atom's force constants and own wavenumbers are with every other atom held, along its three principal axes, and aren't lines of a spectrum. Its quartiles are those of the wavenumbers among which its kinetic energy along that axis is shared once all atoms move. Inside the host's bands these are rough, since they rest mostly on the perfect crystal's force constants, and are no sharp lines. A small v is a vacancy.", "notes": ["In r²SCAN the perfect supercell has unstable modes, down to 63i cm⁻¹, so the host may itself distort about the defect.", "In the search the H simply filled the vacancy's site, so this is substitutional H.", "A smaller cell, of 78 sites, was tried first and given up. A light atom's bond came out 1.5% off the search's."], "structure_in_r²SCAN": {"shape": "One H lies on a 3-fold site of O, with 3 Ti at 2.08 to 2.11 Å and 1 O at 2.47 Å.", "point_group": "C2v", "atoms_Å": {"H#1": "0.000 0.000 0.000", "Ti#2": "-0.969 -0.971 1.558", "Ti#3": "-0.971 -0.970 -1.558", "Ti#4": "1.494 1.494 0.000", "O#5": "-1.749 -1.748 0.000"}, "largest_force_left_eV/Å": 0.006}, "electrons_in_r²SCAN": {"net_spin_μB": 0, "least_gap_within_one_spin_at_the_k_point_eV": 2.38, "energies_of_other_net_spins_above_it_unrelaxed_with_78_sites_and_one_k_point_eV": {"2 μB": 2.58}}, "top_of_the_host's_phonon_bands_in_r²SCAN": "835 cm⁻¹, from the force constants of a perfect cell of 144 sites. Those lack the long-range field of the longest longitudinal optical waves, which may lie higher, or in a gap. Without that field a gap among the optical bands can also close, and a mode in it then isn't listed.", "local_modes": [{"r²SCAN_wavenumber_cm⁻¹": 1170, "degeneracy": 1, "lies": "40% above the host's phonon bands", "shares_of_its_kinetic_energy": {"H#1": 0.92}, "moves_for_a_longest_of_1": {"H#1": "0.71 0.71 0.00"}, "changes_of_bonds_with_those_moves": {"H#1–Ti#2": 0.66, "H#1–Ti#3": 0.66, "H#1–Ti#4": -0.99, "H#1–O#5": 1.03}, "direction_of_H#1's_move": "90° from the c axis", "isotopes_in_r²SCAN": [{"change": "D in place of H at H#1", "wavenumber_cm⁻¹": 877, "shift_cm⁻¹": -292.8, "ratio_of_H's_to_D's": 1.334}], "by_method_with_78_sites_and_one_k_point_cm⁻¹": {"r²SCAN": 1144, "HSE06": 1138, "PBEsol": 1113, "RPBE": 1169}, "methods'_range_as_%_of_their_mean": 4.9}, {"r²SCAN_wavenumber_cm⁻¹": 1009, "degeneracy": 1, "lies": "21% above the host's phonon bands", "shares_of_its_kinetic_energy": {"H#1": 0.89}, "moves_for_a_longest_of_1": {"H#1": "0.00 0.00 1.00"}, "changes_of_bonds_with_those_moves": {"H#1–Ti#2": -0.75, "H#1–Ti#3": 0.75}, "direction_of_H#1's_move": "0° from the c axis", "isotopes_in_r²SCAN": [{"change": "D in place of H at H#1", "no_value": "It then mixes with other modes, or no longer counts as local."}], "by_method_with_78_sites_and_one_k_point_cm⁻¹": {"r²SCAN": 987, "HSE06": 1010, "PBEsol": 925, "RPBE": 982}, "methods'_range_as_%_of_their_mean": 8.7}], "light_atoms_in_r²SCAN": [{"atom": "H#1", "neighbours_Å": {"Ti#2": 2.075, "Ti#3": 2.076, "Ti#4": 2.113, "O#5": 2.473}, "principal_axes": [{"axis": "0.70 0.71 0.00", "force_constant_eV/Å²": 4.79, "own_wavenumber_cm⁻¹": 1137, "quartiles_cm⁻¹": [1170, 1170, 1170]}, {"axis": "0.00 0.00 -1.00", "force_constant_eV/Å²": 3.53, "own_wavenumber_cm⁻¹": 976, "quartiles_cm⁻¹": [1010, 1010, 1010]}, {"axis": "0.71 -0.70 0.00", "force_constant_eV/Å²": 2.28, "own_wavenumber_cm⁻¹": 785, "quartiles_cm⁻¹": [800, 800, 800]}], "harmonic_zero_point_energy_saved_by_D_meV": 52}], "bonds_by_method_with_78_sites_and_one_k_point_Å": {"mean from H#1 to Ti#2, Ti#3 and Ti#4": {"r²SCAN": 2.1, "HSE06": 2.115, "PBEsol": 2.107, "RPBE": 2.085}}, "host_crystal": {"primitive_cell_Å": ["0.0000 0.0000 2.9532", "4.5962 0.0000 0.0000", "0.0000 4.5962 0.0000"], "supercell_matrices": {"144 sites": [[3, 0, 2], [-3, 2, 0], [-3, 0, 2]], "78 sites": [[-1, -2, 0], [3, 0, -1], [0, -1, 2]]}}, "run_times": ["r²SCAN relaxation, force constants and local modes, in VASP, in the small cell (78 atoms): 4,710 s on 16 vCPUs (AMD EPYC).", "r²SCAN relaxation, force constants and local modes, in VASP, in the main cell (144 atoms): 16,644 s on 16 vCPUs (Intel Xeon).", "r²SCAN relaxation and displacements, in VASP, in the small cell (78 atoms): 2,973 s on 16 vCPUs (Intel Xeon).", "HSE06 relaxation and displacements, in VASP, in the small cell (78 atoms): 7,353 s on 32 vCPUs (AMD EPYC).", "PBEsol relaxation and displacements, in VASP, in the small cell (78 atoms): 938 s on 16 vCPUs (AMD EPYC).", "RPBE relaxation and displacements, in VASP, in the small cell (78 atoms): 2,051 s on 16 vCPUs (AMD EPYC).", "r²SCAN single point at another spin, in VASP, in the small cell (78 atoms): 466 s on 16 vCPUs (Intel Xeon)."]}